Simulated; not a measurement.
{"title": "Li dissolved in Ta₄N₅", "series": ["Guests in Ta₄N₅, between the sites", "Guests in Ta₄N₅, on the Ta site", "Li in conducting nitrides, between the sites", "Li in conducting nitrides, on a metal's site"], "method": "Plane-wave PAW DFT in our DFT code, in a neutral periodic cell of the ideal crystal, of fixed size, at 0 K, with no zero-point energy or spin–orbit coupling. The learned potential PET-MAD-S 1.6 proposed starting structures, and gives none of the values. r²SCAN relaxed them with quicker settings: a 2×2×2 k-mesh, a smearing of 0.2 eV, coarser grids, larger cores for a host's late metals, and plane waves that fade out around 390 eV. r²SCAN's energies are single points at those structures, on a 5×5×5 mesh (interpolated from a coarser one) with that cutoff at 510 eV and a search for lower electronic and magnetic states, and are extrapolated from a smearing of 0.1 eV to none. PBEsol, RPBE and optB86b-vdW gave single points on the coarse mesh, with spin only where r²SCAN has moments and with those structures stretched to each one's own lattice, and take r²SCAN's correction for the mesh. Tantalum has 13 valence electrons.", "definitions": "A solution energy is that of putting one guest atom in the crystal, and is positive where that costs energy. The guest comes from body-centred cubic Li. A removed host atom goes to a reservoir at either of two limits. Each is where the host meets that pure element (body-centred cubic Ta; N₂ gas) or, if that comes first, where the other element's vacancies cost nothing. Each method has its own limits, which are named as in r²SCAN. These are outer bounds, which ignore antisites, the host's other compounds and any that the guest would form. A relaxation volume is by how much the defect would swell the crystal at a fixed shape (which the bulk modulus also assumes), from the cell's pressure. The strain energy is roughly what that swelling would take off the solution energy, and hasn't been taken off. A route's highest saddle includes the making of any vacancy, and so is its activation energy in equilibrium, along its easiest direction. Routes and sites that aren't listed aren't compared, and may be lower.", "known_errors": "These solution energies haven't been checked against measurements. Interstitials' barriers in compounds haven't been checked against measurements. In tests, a final mesh 1.6 times as dense moved 9 solution energies by 0.03 eV on average (0.9% of their size, and 0.06 eV at most). Cells of twice the size moved 15 solution energies by 0.05 eV on average (1.4% of their size, and 0.19 eV at most). VASP in our DFT code's place moved 9 solution energies by 0.01 eV on average (0.3% of their size, and 0.03 eV at most).", "doubts": ["Some of these results are doubtful; see the notes after them."], "host": {"name": "Ta₄N₅", "structure": "rock salt with ordered vacancies on a fifth of the metal sites", "space_group": "I4/m (87)", "r²SCAN lattice constants, Å": [6.864, 6.864, 4.267], "r²SCAN bulk modulus, GPa": 311, "supercell": "135 sites, at least 12.6 Å from their images", "formation energy, eV per atom": {"r²SCAN": -1.26, "PBEsol": -1.26, "RPBE": -0.89, "optB86b-vdW": -1.26}, "r²SCAN mean Bader charges, e": {"Ta": 2.19, "N": -1.75}, "r²SCAN chemical potentials, in eV from the pure elements'": {"Ta-rich": {"Ta": 0.0, "N": -2.27}, "N-rich (where Ta vacancies cost nothing)": {"Ta": -1.96, "N": -0.7}}}, "sites": {"on the Ta site": {"solution energy, eV": {"against pure Ta": {"r²SCAN": -0.07, "PBEsol": 0.76, "RPBE": 0.06, "optB86b-vdW": 0.45}, "Ta-rich": {"r²SCAN": -0.07, "PBEsol": 0.76, "RPBE": 0.06, "optB86b-vdW": 0.45}, "N-rich (where Ta vacancies cost nothing)": {"r²SCAN": -2.02, "PBEsol": -2.07, "RPBE": -1.71, "optB86b-vdW": -2.1}}, "agreement": "r²SCAN, PBEsol, RPBE and optB86b-vdW put its value against pure Ta from -0.07 to 0.76 eV, a spread of 1186% of r²SCAN's value, and differ on its sign.", "in r²SCAN": {"guest's nearest atoms' distances, Å": {"N": [2.07, 2.15, 2.16, 2.17, 2.17, 2.19]}, "guest's Bader charge, e": 0.89, "guest's Bader volume, Å³": 2.7, "guest's moment, μB": 0.0, "relaxation volume, Å³": -2.1, "those distances in the perfect crystal, Å": {"N": [2.07, 2.14, 2.14, 2.17, 2.2, 2.21]}, "guest's distance from the site, Å": 0.07, "largest move of a host atom, Å": 0.13, "strain energy of the fixed cell, eV": 0.0, "atoms around the guest (x y z from it, Å)": "N 0.70 1.95 0.00; N -2.03 0.73 0.00; N 0.06 -0.15 2.16; N 0.06 -0.15 -2.16; N 2.04 -0.75 0.00; N -0.59 -2.11 0.00; Ta -1.98 0.51 2.08; Ta -1.98 0.51 -2.08; Ta 2.57 1.37 0.00; Ta -1.10 2.71 0.00; Ta 2.12 -0.68 2.05; Ta 2.12 -0.68 -2.05; Ta -0.73 -2.14 2.04; Ta -0.73 -2.14 -2.04; Ta 1.46 -2.86 0.00"}}, "added, as an interstitial": {"solution energy, eV": {"r²SCAN": -1.17, "PBEsol": -1.26, "RPBE": -0.92, "optB86b-vdW": -1.27}, "agreement": "r²SCAN, PBEsol, RPBE and optB86b-vdW put it from -1.27 to -0.92 eV, a spread of 30% of r²SCAN's value.", "in r²SCAN": {"form": "The guest lies off the sites, 2.13 Å from the nearest.", "guest's nearest atoms' distances, Å": {"N": [2.12, 2.12, 2.17, 2.17, 2.17, 2.17]}, "guest's Bader charge, e": 0.89, "guest's Bader volume, Å³": 2.7, "guest's moment, μB": 0.0, "relaxation volume, Å³": 1.7, "atoms around the guest (x y z from it, Å)": "N 0.00 0.00 2.12; N 0.00 0.00 -2.12; N 0.63 2.08 0.00; N -2.08 0.63 0.00; N 2.08 -0.63 0.00; N -0.63 -2.08 0.00; Ta -1.96 0.74 2.18; Ta -0.74 -1.95 -2.19; Ta 0.74 1.96 -2.18; Ta 1.96 -0.74 -2.19; Ta 0.74 1.96 2.19; Ta 1.96 -0.74 2.19; Ta -0.74 -1.96 2.19; Ta -1.96 0.74 -2.19; Ta 2.74 1.51 0.00; Ta -1.51 2.74 0.01; Ta 1.51 -2.74 0.00; Ta -2.74 -1.51 0.00", "strain energy of the fixed cell, eV": 0.0}}}, "compared": {"Ta-rich": {"lowest of these sites": {"r²SCAN": "interstitial", "PBEsol": "interstitial", "RPBE": "interstitial", "optB86b-vdW": "interstitial"}, "each route's highest saddle over the guest on its lowest site, eV": {"as an interstitial": {"r²SCAN": 5.32, "PBEsol": 5.77, "RPBE": 5.09, "optB86b-vdW": 5.53}}}, "N-rich (where Ta vacancies cost nothing)": {"lowest of these sites": {"r²SCAN": "Ta site", "PBEsol": "Ta site", "RPBE": "Ta site", "optB86b-vdW": "Ta site"}, "each route's highest saddle over the guest on its lowest site, eV": {"as an interstitial": {"r²SCAN": 6.18, "PBEsol": 6.58, "RPBE": 5.88, "optB86b-vdW": 6.36}}}}, "notes_on_the_results": {"doubts": ["The route as an interstitial has doubts, which its own record lists."]}, "run_times": ["r²SCAN relaxation of the perfect supercell, in our DFT code (135 atoms): 188 s on 16 vCPUs (AMD EPYC).", "r²SCAN single points at the full cutoff, on the fine mesh with a search for lower electronic states, and on the coarse mesh, in our DFT code, 6 runs (135 to 136 atoms): 647 to 3,086 s each on 16 vCPUs (AMD EPYC, AMD EPYC 9755, Intel Xeon).", "single points in PBEsol, RPBE, optB86b-vdW, in our DFT code, 3 runs (135 to 136 atoms): 196 to 819 s each on 8 vCPUs (AMD EPYC, Intel Xeon).", "relaxations of a reference crystal or molecule in each functional, in our DFT code, 8 runs (1 to 9 atoms): 4 to 170 s each on 8 vCPUs (AMD EPYC).", "a search for single sites' forms with the learned potential PET-MAD-S 1.6, which only proposes structures (135 atoms): 83 s on 4 vCPUs (AMD EPYC).", "r²SCAN relaxations of one site, in our DFT code (135 atoms): 912 s on 8 vCPUs (Intel Xeon).", "a search for forms and paths with the learned potential PET-MAD-S 1.6, which only proposes structures, 2 runs (136 atoms): 1,819 to 3,058 s each on 8 vCPUs (AMD EPYC, Intel Xeon).", "a stretch of the search for the lowest path, which is many r²SCAN relaxations and elastic bands, in our DFT code, 9 runs (136 atoms): 9 to 3,551 s each on 16 vCPUs (AMD EPYC, Intel Xeon).", "a search for forms and paths with the learned potential PET-OMat-S 1.0, which only proposes structures (136 atoms): 2,771 s on 8 vCPUs (AMD EPYC)."]}